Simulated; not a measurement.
{"formula": "FeVSe4", "space_group": "Cm", "property": "Bader charges", "method": {"name": "r²SCAN+rVV10, with Bader's analysis of the density", "program": "our DFT code", "known_error": "In our tests on over 100 crystals, our DFT code's and VASP's mean charges of an element differed by 0.01 e in the median, and by about 0.3 e at most, in perchlorates, where our DFT code's match a calculation with all the electrons."}, "notes": ["Sites are numbered by element in the order of the structure's list, and are given only where an element's atoms differ by 0.05 e or more.", "A Bader charge is not an oxidation state: in a salt it's usually smaller, and in an alloy it also counts how the atoms share the space.", "Our own script averages the atoms' charges, and gives any maximum of the density on a bond between two like atoms of a non-metal or metalloid to those atoms.", "Electrons between the atoms, as in an electride, count as an atom's unless the density has a maximum there.", "The remaining notes are on the crystal's structure and ground state.", "Without a U, r²SCAN+rVV10 can turn an insulating sulfide or selenide with moments into a metal, as r²SCAN did GaV₄S₈ in our tests, though most such metals had no gap in HSE06 either.", "r²SCAN+rVV10 can give a metal moments that are too large, or that the real one lacks, and can choose the wrong order."], "caution": "The crystal's structure or ground state is in some doubt; see the notes after the results.", "values": {"mean_charges_e": {"Fe": 0.71, "V": 1.38, "Se": -0.52}, "charges_of_unlike_sites_e": {"Se1": -0.52, "Se2": -0.43, "Se3": -0.53, "Se4": -0.61}, "mean_basin_volumes_Å3": {"Fe": 10.2, "V": 9.3, "Se": 24.5}}, "structure": {"cell": {"a": 12.999, "b": 3.359, "c": 5.803, "beta": 112.02}, "sites": [["Fe", "2a", 0, 0, 0], ["V", "2a", 0.4899, 0, 0.5878], ["Se", "2a", 0.1, 0, 0.4524], ["Se", "2a", 0.3926, 0, 0.1125], ["Se", "2a", 0.6322, 0, 0.987], ["Se", "2a", 0.8555, 0, 0.5949]], "relaxed_in": "r²SCAN+rVV10", "starting_structure": "a guess, made by putting other elements into another crystal's structure, and relaxing or resizing it with learned potentials"}, "ground_state": {"method": "r²SCAN+rVV10", "program": "our DFT code", "energy_above_hull_meV_per_atom": 45, "magnetic_order": "ferrimagnetic", "kind_of_order_is_decided_in_this_method": false}, "notes_on_the_results": {"notes": ["The remaining notes are on the crystal's structure and ground state.", "The magnetic order is undecided, since the lowest states are too close to rank with confidence."]}, "run_times": {"this_property": ["Our DFT code, r²SCAN+rVV10 single point with Bader charges (6 atoms, 864 k-points, spin-polarised): 99 s on 16 vCPUs (AMD EPYC)."]}}